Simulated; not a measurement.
{"material": "P6₃/mmc Ta₄AlC₃(0001) on I4/mcm TlInSe₂(100)", "family": "metals on semiconductors and insulators", "design": {"substrate": "TlInSe2", "film": "Ta4AlC3", "fit": 1}, "method": "One abrupt interface between two stoichiometric slabs in vacuum, at 0 K, with the film strained to the substrate. Indices are on the axes of each space group's standard setting. Each crystal was relaxed beforehand in r²SCAN+rVV10 in VASP. The learned potential PET-MAD ranked its faces and endings, and with D3 chose the arrangement, and but for magnetic metals and some other magnets set the film's thinning and inner displacements and each slab's far face, which DFT holds as they are. r²SCAN+rVV10 in our DFT code (PAW, 480 eV, dipole correction) relaxed up to 6 Å on each side of the interface, and the same atoms of each slab alone, for up to three pairs of endings. The values are those of the pair with the highest work of separation less the cost of its two cuts, which is the potential's less what the bare slabs gain in DFT. Band edges are those of the unstrained bulk crystals in HSE06, plus any spin–orbit shift, lined up by the atoms' potentials in each slab's middle, and followed to the interface along any field there. The spin–orbit shifts of TlInSe₂ are HSE06's own, on that build. They're how far the whole zone's edges move, against the mean potential, when the coupling is turned on.", "check_against_measurements": {"summary": "The barriers were compared with published measurements on 249 pairs, whatever face was measured and with a pair's two barriers related by its measured gap, and were 0.45 eV off for electrons and 0.53 for holes (root mean square), with the largest misses on wide gaps. Their differences between two substrates under one metal beat predicting none, though for electrons only narrowly without the gaps of over 5 eV, but those between two metals on one substrate didn't: they were 0.44 eV off against 0.38, though 70% of those measured at 0.2 eV or more had the right sign. The works were compared with those of 62 pairs, mostly from liquid drops on ceramics or glass and then raised by 28% (the median by which the solid metals' calculated surface energies exceed their liquids' measured surface tensions), and were 0.76 J/m² too high on average, most of all on nitrides, SiC and diamond, and their differences were worse than predicting none (1.04 against 0.54 J/m²). The dipole is unchecked. Where two metals' barriers were calculated to differ by 0.65 eV or more, the measured difference was typically a third of that, so a ranking of metals is the calculation's, and may not hold in real contacts. The 25 electron barriers that were calculated at 0.6 eV or less, with 1.5 eV or more for holes, were 0.5 eV too low on average. About a fifth of the library was added after this comparison: most of its magnets, ordered alloys and semimetals, every crystal of over 24 atoms, and those with Pr, Nd or a noble gas. Eleven electron barriers with those metals, seven of them Cr's, were then 0.77 eV off, or 0.43 without Cr on BN, which was 2.2 eV too low. Three more were stopped unfinished.", "properties": {"electron barrier": {"bar": "missed, with an error in a change of substrate of 0.63 eV, against a bar of 0.40 and 1.31 for predicting no change", "least_change_taken_as_resolved": "0.65 eV"}, "hole barrier": {"bar": "missed, with an error in a change of substrate of 0.80 eV, against a bar of 0.40 and 1.71 for predicting no change", "least_change_taken_as_resolved": "0.8 eV"}}, "failed": {"a barrier's change between two metals on one substrate": "an error of 0.44 eV, against a bar of 0.40 and 0.38 for predicting no change", "work of separation": "an error in a change of 1.04 J/m², against a bar of 0.45 and 0.54 for predicting no change"}}, "known_limit": "Against measurements of liquid metals on crystals with a gap, this method's works of separation did worse than predicting no change. They are those of ideal, clean faces, and can be many times the measured ones, above all on diamond, SiC and nitrides.", "warnings": ["Nothing tests how far the two crystals would react in time, or whether this interface could be grown. Other faces, endings or oxygen contents can give very different values."], "caution": "Some of these results are doubtful; see the notes after them.", "substrate": {"formula": "TlInSe2", "space_group": "I4/mcm", "lattice_lengths_A": [8.07, 8.07, 6.866], "face": "(100)", "cells_in_the_ending": 1, "outer_planes_before_relaxing": "Se₂, Tl₂In₂ at 1.4 Å, Se₂ at 2.8 Å", "on_the_relaxed_bare_face": "each element's outermost atom lies at a depth of 0.0 Å for Se, 1.3 Å for In and 1.5 Å for Tl", "hse06_gap_eV": 0.9, "r2scan_rvv10_gap_without_spin_orbit_coupling_eV": 0.93, "spin_orbit_coupling_included": true, "bare_ionisation_energy_eV": 5.72, "bare_electron_affinity_eV": 4.83}, "film": {"formula": "Ta4AlC3", "space_group": "P6_3/mmc", "lattice_lengths_A": [3.118, 3.118, 24.13], "face": "(0001)", "cells_in_the_ending": 1, "outer_planes_before_relaxing": "Ta, C at 1.2 Å, Ta at 2.5 Å", "on_the_relaxed_bare_face": "each element's outermost atom lies at a depth of 0.0 Å for Ta, 1.2 Å for C and 10.0 Å for Al", "note": "The lattice lengths are the unstrained crystal's, and the bare levels the strained film's.", "bare_work_function_eV": 4.95}, "fit": "14 cells of Ta₄AlC₃(0001) on 2 of TlInSe₂(100), with [5-4-10] along [010], in 110.8 Å² and 208 atoms; the film is strained by −2.2% and −3.9% in the plane and +2.9% along its normal", "values": {"electron_barrier_eV": 0.23, "hole_barrier_eV": 0.67, "work_of_separation_J_per_m2": 2.02, "shortest_distance_across_A": 2.56, "interface_dipole_eV": -0.1}, "standard_errors": {}, "definitions": {"electron_barrier_eV": "The substrate's conduction edge less the Fermi level.", "hole_barrier_eV": "The Fermi level less the substrate's valence edge.", "work_of_separation_J_per_m2": "The energy to part the interface into two relaxed slabs, with the film still strained.", "shortest_distance_across_A": "The shortest distance between an atom of the substrate and one of the film.", "interface_dipole_eV": "How far joining raises the film's levels against the substrate's, from where a common vacuum level puts them."}, "search": ["the learned potential PET-MAD, with D3's dispersion, relaxed 32 placings of 2 pairs of endings, and has a work of separation of 2.39 J/m² for this one", "TlInSe₂ ends, before relaxing and in one cell of its face, in Se₂, Tl₂In₂ at 1.4 Å, Se₂ at 2.8 Å", "Ta₄AlC₃ ends, before relaxing and in one cell of its face, in Ta, C at 1.2 Å, Ta at 2.5 Å"], "other_endings": [], "bonding": "shortest distance across 2.56 Å (Ta–Se, the film's atom first); contacts within 1.17 times their covalent radii and 0.7 Å of both atoms' shortest: Ta–Se 10.8 per nm² at 2.56–2.76 Å, Ta–Tl 1.8 per nm² at 2.80–3.39 Å, Ta–In 7.2 per nm² at 2.81–3.40 Å", "structure": {"cell_A": [[0.0, 8.07, 0.0], [-13.732, 0.0, 0.0], [0.0, 0.0, 50.4]], "symbols": "Se Se Tl Tl In In Se Se Se Se Tl Tl In In Se Se Se Se Tl Tl In In Se Se Se Se Tl Tl In In Se Se Se Se Tl Tl In In Se Se Se Se Tl Tl In In Se Se Se Se Tl Tl In In Se Se Se Se Tl Tl In In Se Se Se Se Tl Tl In In Se Se Se Se Tl Tl In In Se Se Se Se Tl Tl In In Se Se Se Se Tl Tl In In Se Se Al Ta C Ta C Ta C Ta Al Ta C Ta C Ta C Ta Al Ta C Ta C Ta C Ta Al Ta C Ta C Ta C Ta Al Ta C Ta C Ta C Ta Al Ta C Ta C Ta C Ta Al Ta C Ta C Ta C Ta Al Ta C Ta C Ta C Ta Al Ta C Ta C Ta C Ta Al Ta C Ta C Ta C Ta Al Ta C Ta C Ta C Ta Al Ta C Ta C Ta C Ta Al Ta C Ta C Ta C Ta Al Ta C Ta C Ta C Ta", "substrate_atoms": 96, "positions_from_the_learned_potential_A": [[-3.44, 6.63, 7.69], [-6.87, 1.44, 7.69], [-5.16, 4.06, 9.18], [-1.72, 4.01, 9.17], [-5.15, 0.01, 8.99], [-1.72, 8.07, 8.99], [-3.43, 1.41, 10.43], [-0.0, 6.66, 10.43], [-13.73, 2.64, 11.7], [-3.43, 5.43, 11.7], [-1.72, 0.0, 13.09], [-5.15, 0.0, 13.09], [-1.72, 4.04, 13.09], [-5.15, 4.04, 13.09], [-6.87, 5.44, 14.49], [-3.43, 2.63, 14.49], [-3.43, 6.67, 15.72], [-6.87, 1.4, 15.72], [-5.15, 4.04, 17.13], [-1.72, 4.04, 17.13], [-5.15, 0.0, 17.13], [-1.72, 0.0, 17.13], [-3.43, 1.4, 18.53], [-6.87, 6.67, 18.53], [-0.0, 2.63, 19.76], [-3.43, 5.44, 19.76], [-1.72, 0.0, 21.16], [-5.15, 0.0, 21.16], [-1.72, 4.04, 21.16], [-5.15, 4.04, 21.16], [-6.87, 5.44, 22.56], [-3.43, 2.63, 22.56], [-3.43, 6.67, 23.79], [-6.87, 1.4, 23.79], [-5.15, 4.04, 25.2], [-1.72, 4.04, 25.2], [-5.15, 0.0, 25.2], [-1.72, 0.0, 25.2], [-3.43, 1.51, 26.46], [-6.85, 6.8, 26.66], [-13.56, 2.68, 27.53], [-3.46, 5.51, 27.86], [-2.35, 0.16, 28.94], [-5.22, 1.26, 30.08], [-1.11, 4.6, 28.4], [-4.6, 4.67, 30.08], [-7.03, 6.44, 30.61], [-1.89, 2.82, 30.69], [-10.31, 6.63, 7.69], [-0.01, 1.44, 7.69], [-12.02, 4.06, 9.18], [-8.59, 4.01, 9.17], [-12.02, 0.01, 8.99], [-8.59, 8.07, 8.99], [-10.3, 1.41, 10.43], [-6.87, 6.66, 10.43], [-6.87, 2.64, 11.7], [-10.3, 5.43, 11.7], [-8.58, 0.0, 13.09], [-12.02, 0.0, 13.09], [-8.58, 4.04, 13.09], [-12.02, 4.04, 13.09], [-13.73, 5.44, 14.49], [-10.3, 2.63, 14.49], [-10.3, 6.67, 15.72], [0.0, 1.4, 15.72], [-12.02, 4.04, 17.13], [-8.58, 4.04, 17.13], [-12.02, 0.0, 17.13], [-8.58, 0.0, 17.13], [-10.3, 1.4, 18.53], [0.0, 6.67, 18.53], [-6.87, 2.63, 19.76], [-10.3, 5.44, 19.76], [-8.58, 0.0, 21.16], [-12.02, 0.0, 21.16], [-8.58, 4.04, 21.16], [-12.02, 4.04, 21.16], [-13.73, 5.44, 22.56], [-10.3, 2.63, 22.56], [-10.3, 6.67, 23.79], [0.0, 1.4, 23.79], [-12.02, 4.04, 25.2], [-8.58, 4.04, 25.2], [-12.02, 0.0, 25.2], [-8.58, 0.0, 25.2], [-10.33, 1.41, 26.56], [-0.02, 6.7, 26.66], [-6.29, 3.16, 28.46], [-9.83, 5.03, 28.13], [-8.85, 0.67, 29.32], [-12.73, 0.45, 29.45], [-8.38, 3.79, 29.97], [-10.6, 6.29, 30.21], [-0.85, 6.0, 30.7], [-11.27, 2.97, 30.66], [-3.22, 1.84, 42.71], [-1.59, 1.26, 40.48], [-1.91, 2.98, 39.22], [-3.21, 1.82, 37.9], [-1.57, 1.24, 36.56], [-1.89, 2.96, 35.21], [-3.2, 1.8, 33.89], [-1.55, 1.23, 32.68], [-5.19, 4.14, 42.71], [-3.55, 3.57, 40.48], [-3.87, 5.29, 39.22], [-5.17, 4.13, 37.9], [-3.53, 3.54, 36.56], [-3.85, 5.25, 35.19], [-5.19, 4.11, 33.9], [-3.56, 3.51, 32.62], [-4.2, 7.02, 42.71], [-2.57, 6.45, 40.48], [-2.89, 0.1, 39.22], [-4.19, 7.01, 37.9], [-2.55, 6.42, 36.56], [-2.87, 0.06, 35.22], [-4.2, 6.98, 33.92], [-2.55, 6.43, 32.65], [-8.13, 3.56, 42.71], [-6.49, 2.99, 40.48], [-6.81, 4.71, 39.22], [-8.12, 3.55, 37.9], [-6.48, 2.97, 36.55], [-6.81, 4.7, 35.21], [-8.12, 3.54, 33.86], [-6.48, 2.94, 32.67], [-7.15, 6.45, 42.71], [-5.51, 5.88, 40.48], [-5.83, 7.6, 39.22], [-7.14, 6.43, 37.9], [-5.5, 5.85, 36.55], [-5.83, 7.57, 35.21], [-7.13, 6.42, 33.89], [-5.48, 5.83, 32.64], [-6.17, 1.26, 42.71], [-4.53, 0.69, 40.48], [-4.85, 2.41, 39.22], [-6.16, 1.25, 37.9], [-4.51, 0.66, 36.56], [-4.83, 2.39, 35.22], [-6.15, 1.23, 33.89], [-4.5, 0.62, 32.69], [-11.07, 2.99, 42.71], [-9.44, 2.42, 40.48], [-9.76, 4.14, 39.22], [-11.06, 2.98, 37.9], [-9.42, 2.4, 36.56], [-9.74, 4.12, 35.2], [-11.03, 2.94, 33.91], [-9.41, 2.37, 32.55], [-10.09, 5.87, 42.71], [-8.46, 5.3, 40.48], [-8.78, 7.02, 39.22], [-10.08, 5.86, 37.9], [-8.44, 5.28, 36.56], [-8.76, 7.01, 35.22], [-10.05, 5.84, 33.9], [-8.41, 5.28, 32.59], [-9.11, 0.68, 42.71], [-7.47, 0.11, 40.48], [-7.79, 1.83, 39.22], [-9.1, 0.67, 37.9], [-7.46, 0.09, 36.56], [-7.79, 1.81, 35.2], [-9.08, 0.67, 33.87], [-7.44, 0.07, 32.61], [-0.28, 2.41, 42.71], [-12.38, 1.84, 40.48], [-12.7, 3.56, 39.22], [-0.27, 2.4, 37.9], [-12.36, 1.81, 36.56], [-12.7, 3.54, 35.2], [-0.26, 2.37, 33.89], [-12.33, 1.78, 32.69], [-13.03, 5.29, 42.71], [-11.4, 4.72, 40.48], [-11.72, 6.44, 39.22], [-13.02, 5.28, 37.9], [-11.38, 4.69, 36.56], [-11.71, 6.41, 35.22], [-13.0, 5.26, 33.88], [-11.35, 4.66, 32.68], [-12.05, 0.11, 42.71], [-10.42, 7.61, 40.48], [-10.74, 1.25, 39.22], [-12.04, 0.09, 37.9], [-10.4, 7.58, 36.56], [-10.71, 1.23, 35.22], [-12.0, 0.08, 33.93], [-10.39, 7.55, 32.69], [-2.24, 4.72, 42.71], [-0.61, 4.15, 40.48], [-0.93, 5.87, 39.22], [-2.23, 4.71, 37.9], [-0.59, 4.11, 36.56], [-0.9, 5.82, 35.21], [-2.22, 4.68, 33.86], [-0.62, 4.12, 32.62], [-1.26, 7.6, 42.71], [-13.36, 7.03, 40.48], [-13.68, 0.68, 39.22], [-1.25, 7.59, 37.9], [-13.35, 7.0, 36.56], [-13.67, 0.64, 35.21], [-1.23, 7.53, 33.89], [-13.3, 7.0, 32.68]], "relaxed_positions_A": [[-3.44, 6.63, 7.69], [-6.87, 1.44, 7.69], [-5.16, 4.06, 9.18], [-1.72, 4.01, 9.17], [-5.15, 0.01, 8.99], [-1.72, 8.07, 8.99], [-3.43, 1.41, 10.43], [-0.0, 6.66, 10.43], [-13.73, 2.64, 11.7], [-3.43, 5.43, 11.7], [-1.72, 0.0, 13.09], [-5.15, 0.0, 13.09], [-1.72, 4.04, 13.09], [-5.15, 4.04, 13.09], [-6.87, 5.44, 14.49], [-3.43, 2.63, 14.49], [-3.43, 6.67, 15.72], [-6.87, 1.4, 15.72], [-5.15, 4.04, 17.13], [-1.72, 4.04, 17.13], [-5.15, 0.0, 17.13], [-1.72, 0.0, 17.13], [-3.43, 1.4, 18.53], [-6.87, 6.67, 18.53], [0.0, 2.63, 19.76], [-3.43, 5.44, 19.76], [-1.72, 0.0, 21.16], [-5.15, 0.0, 21.16], [-1.72, 4.04, 21.16], [-5.15, 4.04, 21.16], [-6.87, 5.44, 22.56], [-3.43, 2.63, 22.56], [-3.43, 6.67, 23.79], [-6.87, 1.4, 23.79], [-5.15, 4.04, 25.2], [-1.72, 4.04, 25.2], [-5.15, 0.0, 25.2], [-1.72, 0.0, 25.2], [-3.44, 1.51, 26.47], [-6.85, 6.76, 26.64], [-13.61, 2.66, 27.5], [-3.42, 5.49, 27.87], [-2.28, 0.16, 28.9], [-5.2, 1.24, 30.09], [-1.06, 4.61, 28.43], [-4.51, 4.77, 30.15], [-7.07, 6.48, 30.63], [-1.91, 2.81, 30.71], [-10.31, 6.63, 7.69], [-0.01, 1.44, 7.69], [-12.02, 4.06, 9.18], [-8.59, 4.01, 9.17], [-12.02, 0.01, 8.99], [-8.59, 8.07, 8.99], [-10.3, 1.41, 10.43], [-6.87, 6.66, 10.43], [-6.87, 2.64, 11.7], [-10.3, 5.43, 11.7], [-8.58, 0.0, 13.09], [-12.02, 0.0, 13.09], [-8.58, 4.04, 13.09], [-12.02, 4.04, 13.09], [-13.73, 5.44, 14.49], [-10.3, 2.63, 14.49], [-10.3, 6.67, 15.72], [0.0, 1.4, 15.72], [-12.02, 4.04, 17.13], [-8.58, 4.04, 17.13], [-12.02, 0.0, 17.13], [-8.58, 0.0, 17.13], [-10.3, 1.4, 18.53], [0.0, 6.67, 18.53], [-6.87, 2.63, 19.76], [-10.3, 5.44, 19.76], [-8.58, 0.0, 21.16], [-12.02, 0.0, 21.16], [-8.58, 4.04, 21.16], [-12.02, 4.04, 21.16], [-13.73, 5.44, 22.56], [-10.3, 2.63, 22.56], [-10.3, 6.67, 23.79], [0.0, 1.4, 23.79], [-12.02, 4.04, 25.2], [-8.58, 4.04, 25.2], [-12.02, 0.0, 25.2], [-8.58, 0.0, 25.2], [-10.32, 1.42, 26.55], [-0.01, 6.7, 26.65], [-6.21, 3.25, 28.56], [-9.81, 4.94, 28.19], [-8.92, 0.75, 29.37], [-12.71, 0.48, 29.42], [-8.34, 3.74, 30.05], [-10.53, 6.29, 30.23], [-0.83, 5.99, 30.72], [-11.28, 2.94, 30.69], [-3.23, 1.83, 42.75], [-1.6, 1.26, 40.52], [-1.92, 2.98, 39.26], [-3.22, 1.82, 37.94], [-1.58, 1.25, 36.6], [-1.92, 2.97, 35.24], [-3.22, 1.8, 33.93], [-1.58, 1.27, 32.74], [-5.19, 4.14, 42.75], [-3.56, 3.57, 40.52], [-3.88, 5.29, 39.26], [-5.18, 4.13, 37.94], [-3.55, 3.55, 36.61], [-3.86, 5.27, 35.23], [-5.19, 4.11, 33.94], [-3.56, 3.52, 32.7], [-4.21, 7.02, 42.75], [-2.58, 6.45, 40.52], [-2.9, 0.1, 39.26], [-4.2, 7.01, 37.94], [-2.56, 6.43, 36.6], [-2.88, 0.08, 35.24], [-4.2, 6.99, 33.94], [-2.55, 6.44, 32.72], [-8.14, 3.56, 42.75], [-6.5, 2.99, 40.52], [-6.82, 4.71, 39.26], [-8.13, 3.55, 37.94], [-6.49, 2.97, 36.59], [-6.81, 4.71, 35.24], [-8.12, 3.54, 33.92], [-6.49, 2.94, 32.72], [-7.16, 6.45, 42.75], [-5.52, 5.88, 40.52], [-5.84, 7.59, 39.26], [-7.15, 6.43, 37.94], [-5.5, 5.85, 36.6], [-5.84, 7.58, 35.24], [-7.13, 6.43, 33.92], [-5.49, 5.82, 32.71], [-6.18, 1.26, 42.75], [-4.54, 0.69, 40.52], [-4.86, 2.41, 39.26], [-6.16, 1.25, 37.94], [-4.52, 0.66, 36.6], [-4.84, 2.39, 35.24], [-6.15, 1.23, 33.93], [-4.52, 0.62, 32.74], [-11.08, 2.99, 42.75], [-9.44, 2.42, 40.52], [-9.77, 4.14, 39.26], [-11.07, 2.98, 37.94], [-9.43, 2.4, 36.6], [-9.75, 4.12, 35.23], [-11.05, 2.96, 33.94], [-9.42, 2.39, 32.65], [-10.1, 5.87, 42.75], [-8.46, 5.3, 40.52], [-8.78, 7.02, 39.26], [-10.09, 5.86, 37.94], [-8.45, 5.28, 36.6], [-8.77, 7.01, 35.24], [-10.06, 5.84, 33.92], [-8.4, 5.27, 32.68], [-9.12, 0.68, 42.75], [-7.48, 0.11, 40.52], [-7.8, 1.83, 39.26], [-9.11, 0.67, 37.94], [-7.47, 0.09, 36.6], [-7.79, 1.81, 35.23], [-9.1, 0.66, 33.91], [-7.45, 0.06, 32.7], [-0.29, 2.41, 42.75], [-12.39, 1.84, 40.52], [-12.71, 3.56, 39.26], [-0.28, 2.4, 37.94], [-12.37, 1.82, 36.59], [-12.71, 3.55, 35.23], [-0.27, 2.38, 33.94], [-12.34, 1.8, 32.75], [-13.04, 5.29, 42.75], [-11.41, 4.72, 40.52], [-11.73, 6.44, 39.26], [-13.03, 5.28, 37.94], [-11.39, 4.7, 36.6], [-11.71, 6.44, 35.24], [-13.01, 5.28, 33.92], [-11.35, 4.66, 32.72], [-12.06, 0.11, 42.75], [-10.43, 7.6, 40.52], [-10.75, 1.25, 39.26], [-12.05, 0.09, 37.94], [-10.41, 7.58, 36.6], [-10.73, 1.25, 35.24], [-12.03, 0.08, 33.93], [-10.4, 7.56, 32.73], [-2.25, 4.72, 42.75], [-0.62, 4.15, 40.52], [-0.94, 5.87, 39.26], [-2.24, 4.7, 37.94], [-0.6, 4.12, 36.6], [-0.93, 5.85, 35.25], [-2.23, 4.7, 33.9], [-0.63, 4.13, 32.69], [-1.27, 7.6, 42.75], [-13.37, 7.03, 40.52], [-13.69, 0.68, 39.26], [-1.26, 7.59, 37.94], [-13.35, 7.0, 36.6], [-13.68, 0.65, 35.24], [-1.24, 7.56, 33.92], [-13.34, 6.99, 32.74]], "largest_force_eV_per_A": 0.015}, "notes_on_the_results": {"warnings": ["The joined cell has rearranged, moving an atom of In in TlInSe₂ by 2.9 Å, and another search could end elsewhere.", "The crystals have begun to react or mix, and the values include that. These atoms have lost at least half of their shortest bonds to their own crystal, and are bonded to the other: 1 In of TlInSe₂ (from Se to Ta) and 2 Se of TlInSe₂ (from In to Ta).", "The comparison with measurements had no search of the whole zone, and took every spin–orbit shift from r²SCAN, so it doesn't test how the edges of TlInSe₂ are found here."]}, "run_times": ["structure search with the learned potential PET-MAD and D3 (208 atoms): 337 s on 16 vCPUs (AMD EPYC).", "r²SCAN+rVV10 potentials and edges of a bulk crystal in our DFT code (8 atoms): 6 s on 16 vCPUs (AMD EPYC).", "HSE06 band edges of a bulk crystal in our DFT code (8 atoms): 34 s on 16 vCPUs (Intel Xeon).", "r²SCAN+rVV10 relaxation of a slab in our DFT code, 3 runs (96 to 208 atoms): 69 to 1,893 s each on 16 vCPUs (AMD EPYC, Intel Xeon).", "r²SCAN+rVV10 single point of a slab in our DFT code, 3 runs (96 to 208 atoms): 80 to 1,132 s each on 16 vCPUs (AMD EPYC, Intel Xeon).", "HSE06 band edges of TlInSe₂, at listed points and over the zone, in our DFT code (8 atoms): 14 s on 16 vCPUs (AMD EPYC).", "HSE06 band edges of TlInSe₂ over the zone, without and with spin–orbit coupling, each started from r²SCAN, in our DFT code (8 atoms): 82 s on 16 vCPUs (Intel Xeon)."]}